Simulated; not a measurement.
{"material": "Pm-3n Mo₃Si(111) on P6₃/mmc Sc₂O₂S(0001)", "family": "metals on semiconductors and insulators", "design": {"substrate": "Sc2O2S", "film": "Mo3Si", "fit": 1}, "method": "One abrupt interface between two stoichiometric slabs in vacuum, at 0 K, with the film strained to the substrate. Indices are on the axes of each space group's standard setting. Each crystal was relaxed beforehand in r²SCAN+rVV10 in VASP. The learned potential PET-MAD ranked its faces and endings, and with D3 chose the arrangement, and but for magnetic metals and some other magnets set the film's thinning and inner displacements and each slab's far face, which DFT holds as they are. r²SCAN+rVV10 in our DFT code (PAW, 480 eV, dipole correction) relaxed up to 6 Å on each side of the interface, and the same atoms of each slab alone, for up to three pairs of endings. The values are those of the pair with the highest work of separation less the cost of its two cuts, which is the potential's less what the bare slabs gain in DFT. Band edges are those of the unstrained bulk crystals in HSE06, plus any spin–orbit shift from r²SCAN in VASP, lined up by the atoms' potentials in each slab's middle, and followed to the interface along any field there.", "check_against_measurements": {"summary": "The barriers were compared with published measurements on 249 pairs, whatever face was measured and with a pair's two barriers related by its measured gap, and were 0.45 eV off for electrons and 0.53 for holes (root mean square), with the largest misses on wide gaps. Their differences between two substrates under one metal beat predicting none, though for electrons only narrowly without the gaps of over 5 eV, but those between two metals on one substrate didn't: they were 0.44 eV off against 0.38, though 70% of those measured at 0.2 eV or more had the right sign. The works were compared with those of 62 pairs, mostly from liquid drops on ceramics or glass and then raised by 28% (the median by which the solid metals' calculated surface energies exceed their liquids' measured surface tensions), and were 0.76 J/m² too high on average, most of all on nitrides, SiC and diamond, and their differences were worse than predicting none (1.04 against 0.54 J/m²). The dipole is unchecked. Where two metals' barriers were calculated to differ by 0.65 eV or more, the measured difference was typically a third of that, so a ranking of metals is the calculation's, and may not hold in real contacts. The 25 electron barriers that were calculated at 0.6 eV or less, with 1.5 eV or more for holes, were 0.5 eV too low on average. About a fifth of the library was added after this comparison: most of its magnets, ordered alloys and semimetals, every crystal of over 24 atoms, and those with Pr, Nd or a noble gas. Eleven electron barriers with those metals, seven of them Cr's, were then 0.77 eV off, or 0.43 without Cr on BN, which was 2.2 eV too low. Three more were stopped unfinished.", "properties": {"electron barrier": {"bar": "missed, with an error in a change of substrate of 0.63 eV, against a bar of 0.40 and 1.31 for predicting no change", "least_change_taken_as_resolved": "0.65 eV"}, "hole barrier": {"bar": "missed, with an error in a change of substrate of 0.80 eV, against a bar of 0.40 and 1.71 for predicting no change", "least_change_taken_as_resolved": "0.8 eV"}}, "failed": {"a barrier's change between two metals on one substrate": "an error of 0.44 eV, against a bar of 0.40 and 0.38 for predicting no change", "work of separation": "an error in a change of 1.04 J/m², against a bar of 0.45 and 0.54 for predicting no change"}}, "known_limit": "Against measurements of liquid metals on crystals with a gap, this method's works of separation did worse than predicting no change. They are those of ideal, clean faces, and can be many times the measured ones, above all on diamond, SiC and nitrides.", "warnings": ["Nothing tests how far the two crystals would react in time, or whether this interface could be grown. Other faces, endings or oxygen contents can give very different values."], "substrate": {"formula": "Sc2O2S", "space_group": "P6_3/mmc", "lattice_lengths_A": [3.527, 3.527, 12.538], "face": "(0001)", "cells_in_the_ending": 1, "outer_planes_before_relaxing": "O, Sc at 0.5 Å, S at 2.3 Å", "on_the_relaxed_bare_face": "each element's outermost atom lies at a depth of 0.0 Å for O, 0.6 Å for Sc and 2.4 Å for S", "hse06_gap_eV": 3.24, "r2scan_rvv10_gap_without_spin_orbit_coupling_eV": 2.39, "spin_orbit_coupling_included": false, "bare_ionisation_energy_eV": 6.01, "bare_electron_affinity_eV": 2.77}, "film": {"formula": "Mo3Si", "space_group": "Pm-3n", "lattice_lengths_A": [4.884, 4.884, 4.884], "face": "(111)", "cells_in_the_ending": 1, "outer_planes_before_relaxing": "Mo₃, Si at 0.7 Å, Mo₃ at 1.4 Å, Si at 2.1 Å", "on_the_relaxed_bare_face": "each element's outermost atom lies at a depth of 0.0 Å for Mo and 0.5 Å for Si", "note": "The lattice lengths are the unstrained crystal's, and the bare levels the strained film's.", "bare_work_function_eV": 4.02}, "fit": "1 cell of Mo₃Si(111) on 4 of Sc₂O₂S(0001), with [1-10] along [11-20], in 43.1 Å² and 96 atoms; the film is strained by +2.1% and +2.1% in the plane and −1.4% along its normal", "values": {"electron_barrier_eV": 0.89, "hole_barrier_eV": 2.35, "work_of_separation_J_per_m2": 2.03, "shortest_distance_across_A": 2.03, "interface_dipole_eV": 0.36}, "standard_errors": {}, "definitions": {"electron_barrier_eV": "The substrate's conduction edge less the Fermi level.", "hole_barrier_eV": "The Fermi level less the substrate's valence edge.", "work_of_separation_J_per_m2": "The energy to part the interface into two relaxed slabs, with the film still strained.", "shortest_distance_across_A": "The shortest distance between an atom of the substrate and one of the film.", "interface_dipole_eV": "How far joining raises the film's levels against the substrate's, from where a common vacuum level puts them."}, "search": ["the learned potential PET-MAD, with D3's dispersion, relaxed 32 placings of 2 pairs of endings, and has a work of separation of 2.17 J/m² for this one", "Sc₂O₂S ends, before relaxing and in one cell of its face, in O, Sc at 0.5 Å, S at 2.3 Å", "Mo₃Si ends, before relaxing and in one cell of its face, in Mo₃, Si at 0.7 Å, Mo₃ at 1.4 Å, Si at 2.1 Å"], "other_endings": ["in the same DFT with Mo₃Si ending in Si, Mo₃ at 0.7 Å, Si at 1.4 Å, Mo₃ at 2.1 Å, which ranks 0.12 J/m² behind: electron barrier 0.62 eV, hole barrier 2.62 eV, dipole +0.96 eV and work of separation 1.92 J/m², with a bare work function of 4.35 eV for Mo₃Si and Si–O nearest across (its joined cell's furthest atom, of Mo, moved 0.39 Å)"], "bonding": "shortest distance across 2.03 Å (Mo–O, the film's atom first); contacts within 1.17 times their covalent radii and 0.7 Å of both atoms' shortest: Mo–O 7.0 per nm² at 2.03 Å, Si–Sc 2.3 per nm² at 3.25 Å", "structure": {"cell_A": [[7.055, 0.0, 0.0], [-3.527, 6.11, 0.0], [0.0, 0.0, 44.8]], "symbols": "O Sc S Sc O O Sc S Sc O O Sc S Sc O O Sc S Sc O O Sc S Sc O O Sc S Sc O O Sc S Sc O O Sc S Sc O O Sc S Sc O O Sc S Sc O O Sc S Sc O O Sc S Sc O Si Mo Mo Mo Si Mo Mo Mo Si Mo Mo Mo Si Mo Mo Mo Si Mo Mo Mo Si Mo Mo Mo Si Mo Mo Mo Si Mo Mo Mo Si Mo Mo Mo", "substrate_atoms": 60, "positions_from_the_learned_potential_A": [[-0.0, 2.04, 7.06], [1.76, 1.02, 7.63], [3.52, 6.11, 9.42], [1.76, 1.02, 11.21], [-0.0, 2.04, 11.72], [1.76, 1.02, 13.35], [-0.0, 2.04, 13.88], [0.0, 0.0, 15.67], [-0.0, 2.04, 17.46], [1.76, 1.02, 17.98], [-0.0, 2.04, 19.63], [1.76, 1.02, 20.1], [0.02, 0.01, 21.93], [1.77, 1.02, 23.78], [-0.03, 1.94, 24.28], [-1.77, 5.09, 7.06], [-0.0, 4.07, 7.63], [5.29, 3.05, 9.42], [-0.0, 4.07, 11.21], [-1.77, 5.09, 11.72], [-0.0, 4.07, 13.35], [-1.76, 5.09, 13.88], [-1.76, 3.05, 15.67], [-1.76, 5.09, 17.46], [-0.0, 4.07, 17.98], [-1.76, 5.09, 19.63], [-0.0, 4.07, 20.1], [5.29, 3.05, 21.94], [0.08, 4.04, 23.65], [-1.66, 5.11, 24.29], [3.52, 2.04, 7.06], [5.29, 1.02, 7.63], [-0.0, 6.11, 9.42], [5.29, 1.02, 11.21], [3.52, 2.04, 11.72], [5.29, 1.02, 13.35], [3.53, 2.04, 13.88], [3.53, 0.0, 15.67], [3.53, 2.04, 17.46], [5.29, 1.02, 17.98], [3.53, 2.04, 19.63], [5.29, 1.02, 20.1], [3.5, 0.01, 21.93], [5.22, 0.96, 23.65], [3.46, 2.11, 24.28], [1.76, 5.09, 7.06], [3.52, 4.07, 7.63], [1.76, 3.05, 9.42], [3.52, 4.07, 11.21], [1.76, 5.09, 11.72], [3.53, 4.07, 13.35], [1.76, 5.09, 13.88], [1.76, 3.05, 15.67], [1.76, 5.09, 17.46], [3.53, 4.07, 17.98], [1.76, 5.09, 19.64], [3.53, 4.08, 20.1], [1.77, 3.03, 21.93], [3.52, 4.16, 23.65], [1.77, 5.09, 24.16], [1.77, 5.09, 37.74], [-0.99, 5.56, 37.12], [2.74, 2.47, 37.12], [0.04, 1.13, 37.12], [-1.76, 3.06, 36.51], [4.33, 0.5, 35.92], [0.94, 3.5, 35.91], [3.57, 5.17, 35.92], [1.77, 1.02, 35.14], [6.17, 1.53, 34.5], [-0.87, 4.57, 34.5], [3.54, 3.06, 34.5], [1.77, 5.1, 33.83], [0.87, 2.55, 33.12], [-2.64, 5.59, 33.12], [3.54, 1.03, 33.12], [-1.76, 3.06, 32.42], [2.65, 3.56, 31.73], [6.18, 0.51, 31.73], [0.01, 5.1, 31.73], [1.77, 1.02, 31.03], [-2.64, 4.6, 30.36], [4.4, 1.53, 30.36], [0.01, 3.05, 30.36], [1.77, 5.1, 29.66], [-0.84, 5.62, 28.95], [2.62, 2.57, 28.95], [-0.0, 0.98, 28.95], [-1.76, 3.06, 28.41], [4.58, 0.57, 27.6], [0.75, 3.68, 27.6], [3.5, 4.92, 27.6], [1.76, 1.03, 27.01], [-0.56, 2.0, 26.27], [-1.44, 4.63, 26.27], [3.79, 2.54, 26.27]], "relaxed_positions_A": [[-0.0, 2.04, 7.06], [1.76, 1.02, 7.63], [3.52, 6.11, 9.42], [1.76, 1.02, 11.21], [-0.0, 2.04, 11.72], [1.76, 1.02, 13.35], [0.0, 2.04, 13.88], [0.0, 0.0, 15.67], [0.0, 2.04, 17.46], [1.76, 1.02, 17.98], [-0.01, 2.04, 19.61], [1.76, 1.02, 20.13], [0.02, 0.01, 21.91], [1.76, 1.02, 23.76], [-0.02, 1.89, 24.25], [-1.77, 5.09, 7.06], [-0.0, 4.07, 7.63], [5.29, 3.05, 9.42], [-0.0, 4.07, 11.21], [-1.77, 5.09, 11.72], [0.0, 4.07, 13.35], [-1.76, 5.09, 13.88], [-1.76, 3.05, 15.67], [-1.76, 5.09, 17.46], [0.0, 4.07, 17.98], [-1.76, 5.08, 19.61], [0.0, 4.07, 20.13], [5.29, 3.06, 21.95], [0.09, 4.02, 23.68], [-1.63, 5.15, 24.25], [3.52, 2.04, 7.06], [5.29, 1.02, 7.63], [-0.0, 6.11, 9.42], [5.29, 1.02, 11.21], [3.52, 2.04, 11.72], [5.29, 1.02, 13.35], [3.53, 2.04, 13.88], [3.53, 0.0, 15.67], [3.53, 2.04, 17.46], [5.29, 1.02, 17.98], [3.53, 2.04, 19.61], [5.29, 1.02, 20.13], [3.51, 0.01, 21.91], [5.2, 0.97, 23.69], [3.41, 2.13, 24.26], [1.76, 5.09, 7.06], [3.52, 4.07, 7.63], [1.76, 3.05, 9.42], [3.52, 4.07, 11.21], [1.76, 5.09, 11.72], [3.53, 4.07, 13.35], [1.76, 5.09, 13.88], [1.76, 3.05, 15.67], [1.76, 5.09, 17.46], [3.53, 4.07, 17.98], [1.76, 5.09, 19.61], [3.53, 4.08, 20.13], [1.77, 3.03, 21.91], [3.53, 4.18, 23.69], [1.76, 5.09, 24.13], [1.76, 5.09, 37.74], [-0.99, 5.55, 37.12], [2.74, 2.46, 37.12], [0.04, 1.13, 37.11], [-1.76, 3.05, 36.5], [4.33, 0.5, 35.91], [0.94, 3.5, 35.91], [3.57, 5.17, 35.91], [1.77, 1.02, 35.13], [6.16, 1.53, 34.49], [-0.88, 4.57, 34.49], [3.54, 3.06, 34.49], [1.77, 5.09, 33.82], [0.87, 2.54, 33.11], [-2.64, 5.59, 33.11], [3.54, 1.02, 33.11], [-1.76, 3.05, 32.42], [2.65, 3.56, 31.72], [6.17, 0.51, 31.72], [0.01, 5.09, 31.72], [1.77, 1.02, 31.04], [-2.64, 4.6, 30.37], [4.4, 1.52, 30.36], [0.02, 3.04, 30.36], [1.77, 5.09, 29.65], [-0.85, 5.63, 28.95], [2.6, 2.56, 28.95], [0.01, 0.97, 28.95], [-1.76, 3.05, 28.41], [4.58, 0.52, 27.58], [0.79, 3.7, 27.58], [3.46, 4.93, 27.58], [1.76, 1.02, 27.0], [-0.58, 2.03, 26.2], [-1.46, 4.59, 26.2], [3.81, 2.55, 26.2]], "largest_force_eV_per_A": 0.02}, "run_times": ["structure search with the learned potential PET-MAD and D3 (96 atoms): 238 s on 16 vCPUs (AMD EPYC).", "r²SCAN+rVV10 potentials and edges of a bulk crystal in our DFT code (10 atoms): 7 s on 16 vCPUs (Intel Xeon).", "HSE06 band edges of a bulk crystal in our DFT code (10 atoms): 10 s on 16 vCPUs (AMD EPYC).", "r²SCAN+rVV10 relaxation of a slab in our DFT code, 5 runs (36 to 96 atoms): 29 to 538 s each on 16 vCPUs (AMD EPYC, Intel Xeon).", "r²SCAN+rVV10 single point of a slab in our DFT code, 5 runs (36 to 96 atoms): 32 to 216 s each on 16 vCPUs (AMD EPYC, Intel Xeon)."]}